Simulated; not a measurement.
{"material": "R-3m Pt₃Te₄(0001) on P4₂/mmc PtS(101)", "family": "metals on semiconductors and insulators", "design": {"substrate": "PtS", "film": "Pt3Te4", "fit": 1}, "method": "One abrupt interface between two stoichiometric slabs in vacuum, at 0 K, with the film strained to the substrate. Indices are on the axes of each space group's standard setting. Each crystal was relaxed beforehand in r²SCAN+rVV10 in VASP. The learned potential PET-MAD ranked its faces and endings, and with D3 chose the arrangement, and but for magnetic metals and some other magnets set the film's thinning and inner displacements and each slab's far face, which DFT holds as they are. r²SCAN+rVV10 in our DFT code (PAW, 480 eV, dipole correction) relaxed up to 6 Å on each side of the interface, and the same atoms of each slab alone, for up to three pairs of endings. The values are those of the pair with the highest work of separation less the cost of its two cuts, which is the potential's less what the bare slabs gain in DFT. Band edges are those of the unstrained bulk crystals in HSE06, plus any spin–orbit shift from r²SCAN in VASP, lined up by the atoms' potentials in each slab's middle, and followed to the interface along any field there.", "check_against_measurements": {"summary": "The barriers were compared with published measurements on 249 pairs, whatever face was measured and with a pair's two barriers related by its measured gap, and were 0.45 eV off for electrons and 0.53 for holes (root mean square), with the largest misses on wide gaps. Their differences between two substrates under one metal beat predicting none, though for electrons only narrowly without the gaps of over 5 eV, but those between two metals on one substrate didn't: they were 0.44 eV off against 0.38, though 70% of those measured at 0.2 eV or more had the right sign. The works were compared with those of 62 pairs, mostly from liquid drops on ceramics or glass and then raised by 28% (the median by which the solid metals' calculated surface energies exceed their liquids' measured surface tensions), and were 0.76 J/m² too high on average, most of all on nitrides, SiC and diamond, and their differences were worse than predicting none (1.04 against 0.54 J/m²). The dipole is unchecked. Where two metals' barriers were calculated to differ by 0.65 eV or more, the measured difference was typically a third of that, so a ranking of metals is the calculation's, and may not hold in real contacts. The 25 electron barriers that were calculated at 0.6 eV or less, with 1.5 eV or more for holes, were 0.5 eV too low on average. About a fifth of the library was added after this comparison: most of its magnets, ordered alloys and semimetals, every crystal of over 24 atoms, and those with Pr, Nd or a noble gas. Eleven electron barriers with those metals, seven of them Cr's, were then 0.77 eV off, or 0.43 without Cr on BN, which was 2.2 eV too low. Three more were stopped unfinished.", "properties": {"electron barrier": {"bar": "missed, with an error in a change of substrate of 0.63 eV, against a bar of 0.40 and 1.31 for predicting no change", "least_change_taken_as_resolved": "0.65 eV"}, "hole barrier": {"bar": "missed, with an error in a change of substrate of 0.80 eV, against a bar of 0.40 and 1.71 for predicting no change", "least_change_taken_as_resolved": "0.8 eV"}}, "failed": {"a barrier's change between two metals on one substrate": "an error of 0.44 eV, against a bar of 0.40 and 0.38 for predicting no change", "work of separation": "an error in a change of 1.04 J/m², against a bar of 0.45 and 0.54 for predicting no change"}}, "known_limit": "Against measurements of liquid metals on crystals with a gap, this method's works of separation did worse than predicting no change. They are those of ideal, clean faces, and can be many times the measured ones, above all on diamond, SiC and nitrides.", "warnings": ["Nothing tests how far the two crystals would react in time, or whether this interface could be grown. Other faces, endings or oxygen contents can give very different values."], "substrate": {"formula": "PtS", "space_group": "P4_2/mmc", "lattice_lengths_A": [3.476, 3.476, 6.121], "face": "(101)", "cells_in_the_ending": 1, "outer_planes_before_relaxing": "S, Pt₂ at 0.8 Å, S at 1.5 Å", "on_the_relaxed_bare_face": "each element's outermost atom lies at a depth of 0.0 Å for S and 0.8 Å for Pt", "hse06_gap_eV": 1.57, "r2scan_rvv10_gap_without_spin_orbit_coupling_eV": 0.8, "spin_orbit_coupling_included": true, "bare_ionisation_energy_eV": 6.04, "bare_electron_affinity_eV": 4.47}, "film": {"formula": "Pt3Te4", "space_group": "R-3m", "lattice_lengths_A": [3.997, 3.997, 36.232], "face": "(0001)", "cells_in_the_ending": 1, "outer_planes_before_relaxing": "Te, Pt at 1.2 Å, Pt at 2.7 Å", "on_the_relaxed_bare_face": "each element's outermost atom lies at a depth of 0.0 Å for Te and 1.2 Å for Pt", "note": "The lattice lengths are the unstrained crystal's, and the bare levels the strained film's.", "bare_work_function_eV": 4.79}, "fit": "7 cells of Pt₃Te₄(0001) on 4 of PtS(101), with [10-10] along [010], in 97.9 Å² and 177 atoms; the film is strained by +0.6% and +0.4% in the plane and −0.5% along its normal", "values": {"electron_barrier_eV": 0.83, "hole_barrier_eV": 0.74, "work_of_separation_J_per_m2": 0.77, "shortest_distance_across_A": 2.6, "interface_dipole_eV": -0.51}, "standard_errors": {}, "definitions": {"electron_barrier_eV": "The substrate's conduction edge less the Fermi level.", "hole_barrier_eV": "The Fermi level less the substrate's valence edge.", "work_of_separation_J_per_m2": "The energy to part the interface into two relaxed slabs, with the film still strained.", "shortest_distance_across_A": "The shortest distance between an atom of the substrate and one of the film.", "interface_dipole_eV": "How far joining raises the film's levels against the substrate's, from where a common vacuum level puts them."}, "search": ["the learned potential PET-MAD, with D3's dispersion, relaxed 32 placings of 2 pairs of endings, and has a work of separation of 0.96 J/m² for this one", "PtS ends, before relaxing and in one cell of its face, in S, Pt₂ at 0.8 Å, S at 1.5 Å", "Pt₃Te₄ ends, before relaxing and in one cell of its face, in Te, Pt at 1.2 Å, Pt at 2.7 Å"], "other_endings": ["in the same DFT with Pt₃Te₄ ending in Te, Pt at 1.4 Å, Te at 2.8 Å, which ranks 0.22 J/m² behind: electron barrier 0.78 eV, hole barrier 0.79 eV, dipole −0.59 eV and work of separation 0.55 J/m², with a bare work function of 4.66 eV for Pt₃Te₄ and Te–S nearest across (its joined cell's furthest atom, of Te, moved 0.51 Å)"], "bonding": "shortest distance across 2.60 Å (Te–S, the film's atom first); contacts within 1.17 times their covalent radii and 0.7 Å of both atoms' shortest: Te–S 3.1 per nm² at 2.60–2.75 Å, Te–Pt 4.1 per nm² at 2.67–2.91 Å", "structure": {"cell_A": [[-6.953, 0.0, 0.0], [-3.476, -14.079, 0.0], [0.0, 0.0, 48.0]], "symbols": "S Pt Pt S S Pt Pt S S Pt Pt S S Pt Pt S S Pt Pt S S Pt Pt S S Pt Pt S S Pt Pt S S Pt Pt S S Pt Pt S S Pt Pt S S Pt Pt S S Pt Pt S S Pt Pt S S Pt Pt S S Pt Pt S S Pt Pt S S Pt Pt S S Pt Pt S S Pt Pt S S Pt Pt S S Pt Pt S S Pt Pt S S Pt Pt S S Pt Pt S S Pt Pt S S Pt Pt S S Pt Pt S S Pt Pt S S Pt Pt S S Pt Pt S S Pt Pt S Te Pt Te Te Pt Pt Te Te Pt Te Te Pt Pt Te Te Pt Te Te Pt Pt Te Te Pt Te Te Pt Pt Te Te Pt Te Te Pt Pt Te Te Pt Te Te Pt Pt Te Te Pt Te Te Pt Pt Te", "substrate_atoms": 128, "positions_from_the_learned_potential_A": [[-6.95, -3.59, 7.01], [-5.22, -4.9, 7.8], [-6.95, -1.49, 7.81], [-6.95, -6.28, 8.46], [-6.95, -1.92, 10.02], [-5.21, -3.26, 10.73], [-6.95, -6.77, 10.74], [-6.95, -4.59, 11.49], [-6.95, -0.21, 13.0], [-5.21, -1.54, 13.75], [-6.95, -5.06, 13.75], [-6.95, -2.88, 14.51], [-6.95, -5.54, 16.02], [-5.21, -6.87, 16.78], [-6.95, -3.35, 16.78], [-6.95, -1.16, 17.53], [-6.95, -3.82, 19.04], [-5.21, -5.15, 19.8], [-6.95, -1.63, 19.8], [-6.95, -6.48, 20.56], [-6.95, -2.1, 22.07], [-5.21, -3.43, 22.82], [-6.95, -6.95, 22.82], [-6.95, -4.76, 23.58], [-6.96, -0.39, 25.09], [-5.22, -1.72, 25.89], [-6.96, -5.23, 25.81], [-6.96, -3.07, 26.63], [-6.97, -5.78, 28.0], [-5.22, -7.13, 28.59], [-7.01, -3.71, 28.91], [-7.02, -1.47, 29.4], [-3.48, -3.59, 7.01], [-1.74, -4.9, 7.8], [-3.47, -1.49, 7.81], [-3.48, -6.28, 8.46], [-3.47, -1.92, 10.02], [-1.74, -3.26, 10.73], [-3.48, -6.77, 10.74], [-3.47, -4.59, 11.49], [-3.48, -0.21, 13.0], [-1.74, -1.54, 13.75], [-3.48, -5.06, 13.75], [-3.48, -2.88, 14.51], [-3.48, -5.54, 16.02], [-1.74, -6.87, 16.78], [-3.48, -3.35, 16.78], [-3.48, -1.16, 17.53], [-3.48, -3.82, 19.04], [-1.74, -5.15, 19.8], [-3.48, -1.63, 19.8], [-3.48, -6.48, 20.56], [-3.48, -2.1, 22.07], [-1.74, -3.43, 22.82], [-3.48, -6.95, 22.82], [-3.48, -4.76, 23.58], [-3.49, -0.39, 25.1], [-1.74, -1.71, 25.88], [-3.48, -5.22, 25.83], [-3.48, -3.06, 26.62], [-3.5, -5.7, 28.07], [-1.77, -7.12, 28.64], [-3.55, -3.52, 28.91], [-3.49, -1.35, 29.48], [-6.95, -10.63, 7.01], [-5.22, -11.94, 7.8], [-6.95, -8.53, 7.81], [-6.95, -13.32, 8.46], [-6.95, -8.96, 10.02], [-5.21, -10.3, 10.73], [-6.95, -13.81, 10.74], [-6.95, -11.63, 11.49], [-6.95, -7.25, 13.0], [-5.21, -8.58, 13.75], [-6.95, -12.1, 13.75], [-6.95, -9.91, 14.51], [-6.95, -12.58, 16.02], [-5.21, -13.91, 16.78], [-6.95, -10.39, 16.78], [-6.95, -8.2, 17.53], [-6.95, -10.86, 19.04], [-5.21, -12.19, 19.8], [-6.95, -8.67, 19.8], [-6.95, -13.52, 20.56], [-6.95, -9.14, 22.07], [-5.21, -10.47, 22.82], [-6.95, -13.99, 22.82], [-6.95, -11.8, 23.58], [-6.96, -7.44, 25.08], [-5.22, -8.76, 25.88], [-6.98, -12.28, 25.86], [-6.96, -10.11, 26.62], [-7.01, -12.75, 28.13], [-1.78, -0.1, 28.66], [-7.03, -10.5, 28.91], [-6.95, -8.32, 29.4], [-3.48, -10.63, 7.01], [-8.69, -11.94, 7.8], [-3.47, -8.53, 7.81], [-3.48, -13.32, 8.46], [-3.47, -8.96, 10.02], [-8.69, -10.3, 10.73], [-3.48, -13.81, 10.74], [-3.47, -11.63, 11.49], [-3.48, -7.25, 13.0], [-8.69, -8.58, 13.75], [-3.48, -12.1, 13.75], [-3.48, -9.91, 14.51], [-3.48, -12.58, 16.02], [-8.69, -13.91, 16.78], [-3.48, -10.39, 16.78], [-3.48, -8.2, 17.53], [-3.48, -10.86, 19.04], [-8.69, -12.19, 19.8], [-3.48, -8.67, 19.8], [-3.48, -13.52, 20.56], [-3.48, -9.14, 22.07], [-8.69, -10.47, 22.82], [-3.48, -13.99, 22.82], [-3.48, -11.8, 23.58], [-3.48, -7.43, 25.09], [-8.7, -8.76, 25.89], [-3.48, -12.28, 25.84], [-3.48, -10.11, 26.64], [-3.51, -12.8, 28.07], [-5.26, -0.11, 28.72], [-3.54, -10.67, 28.94], [-3.5, -8.44, 29.39], [-3.87, -3.56, 40.99], [-2.71, -5.57, 39.6], [-5.03, -5.57, 38.23], [-3.84, -3.57, 35.43], [-2.73, -5.62, 34.2], [-1.58, -3.58, 32.83], [-3.86, -3.61, 31.57], [-7.35, -5.57, 40.99], [-6.19, -7.58, 39.6], [-8.51, -7.58, 38.23], [-7.38, -5.6, 35.43], [-6.19, -7.58, 34.24], [-5.12, -5.53, 32.75], [-7.32, -5.31, 31.33], [-7.35, -9.59, 40.99], [-6.19, -11.6, 39.6], [-8.51, -11.6, 38.23], [-7.35, -9.56, 35.51], [-6.24, -11.6, 34.32], [-5.03, -9.63, 32.85], [-7.32, -9.85, 31.62], [-3.87, -7.58, 40.99], [-2.71, -9.59, 39.6], [-5.03, -9.59, 38.23], [-3.89, -7.55, 35.52], [-2.72, -9.55, 34.31], [-8.44, -7.62, 32.77], [-3.84, -7.6, 31.83], [-7.35, -13.61, 40.99], [-2.71, -1.55, 39.6], [-5.03, -1.54, 38.23], [-7.34, -13.62, 35.57], [-2.67, -1.52, 34.32], [-5.05, -13.52, 32.86], [-7.37, -13.57, 31.71], [-3.87, -11.6, 40.99], [-9.67, -13.61, 39.6], [-5.03, -13.61, 38.23], [-3.87, -11.59, 35.47], [-9.67, -13.67, 34.38], [-8.6, -11.65, 32.95], [-3.83, -11.52, 31.51], [-0.39, -1.55, 40.99], [-6.19, -3.56, 39.6], [-1.56, -3.55, 38.23], [-7.33, -1.6, 35.59], [-6.2, -3.58, 34.3], [-4.95, -1.56, 32.9], [-0.37, -1.48, 31.95]], "relaxed_positions_A": [[-6.95, -3.59, 7.01], [-5.22, -4.9, 7.8], [-6.95, -1.49, 7.81], [-6.95, -6.28, 8.46], [-6.95, -1.92, 10.02], [-5.21, -3.26, 10.73], [-6.95, -6.77, 10.74], [-6.95, -4.59, 11.49], [-6.95, -0.21, 13.0], [-5.21, -1.54, 13.75], [-6.95, -5.06, 13.75], [-6.95, -2.88, 14.51], [-6.95, -5.54, 16.02], [-5.21, -6.87, 16.78], [-6.95, -3.35, 16.78], [-6.95, -1.16, 17.53], [-6.95, -3.82, 19.04], [-5.21, -5.15, 19.8], [-6.95, -1.63, 19.8], [-6.95, -6.48, 20.56], [-6.95, -2.1, 22.07], [-5.21, -3.43, 22.82], [-6.95, -6.95, 22.82], [-6.95, -4.76, 23.58], [-6.95, -0.39, 25.09], [-5.22, -1.72, 25.88], [-6.97, -5.24, 25.82], [-6.96, -3.06, 26.64], [-6.99, -5.78, 28.0], [-5.24, -7.14, 28.59], [-6.99, -3.72, 28.91], [-7.02, -1.48, 29.42], [-3.48, -3.59, 7.01], [-1.74, -4.9, 7.8], [-3.47, -1.49, 7.81], [-3.48, -6.28, 8.46], [-3.47, -1.92, 10.02], [-1.74, -3.26, 10.73], [-3.48, -6.77, 10.74], [-3.47, -4.59, 11.49], [-3.48, -0.21, 13.0], [-1.74, -1.54, 13.75], [-3.48, -5.06, 13.75], [-3.48, -2.88, 14.51], [-3.48, -5.54, 16.02], [-1.74, -6.87, 16.78], [-3.48, -3.35, 16.78], [-3.48, -1.16, 17.53], [-3.48, -3.82, 19.04], [-1.74, -5.15, 19.8], [-3.48, -1.63, 19.8], [-3.48, -6.48, 20.56], [-3.48, -2.1, 22.07], [-1.74, -3.43, 22.82], [-3.48, -6.95, 22.82], [-3.48, -4.76, 23.58], [-3.49, -0.38, 25.1], [-1.74, -1.71, 25.89], [-3.48, -5.21, 25.85], [-3.48, -3.05, 26.64], [-3.52, -5.7, 28.09], [-1.79, -7.12, 28.64], [-3.59, -3.52, 28.95], [-3.48, -1.34, 29.51], [-6.95, -10.63, 7.01], [-5.22, -11.94, 7.8], [-6.95, -8.53, 7.81], [-6.95, -13.32, 8.46], [-6.95, -8.96, 10.02], [-5.21, -10.3, 10.73], [-6.95, -13.81, 10.74], [-6.95, -11.63, 11.49], [-6.95, -7.25, 13.0], [-5.21, -8.58, 13.75], [-6.95, -12.1, 13.75], [-6.95, -9.91, 14.51], [-6.95, -12.58, 16.02], [-5.21, -13.91, 16.78], [-6.95, -10.39, 16.78], [-6.95, -8.2, 17.53], [-6.95, -10.86, 19.04], [-5.21, -12.19, 19.8], [-6.95, -8.67, 19.8], [-6.95, -13.52, 20.56], [-6.95, -9.14, 22.07], [-5.21, -10.47, 22.82], [-6.95, -13.99, 22.82], [-6.95, -11.8, 23.58], [-6.96, -7.44, 25.08], [-5.22, -8.76, 25.88], [-6.99, -12.27, 25.87], [-6.96, -10.1, 26.64], [-7.01, -12.75, 28.14], [-1.78, -0.12, 28.62], [-7.03, -10.49, 28.95], [-6.97, -8.31, 29.43], [-3.48, -10.63, 7.01], [-8.69, -11.94, 7.8], [-3.47, -8.53, 7.81], [-3.48, -13.32, 8.46], [-3.47, -8.96, 10.02], [-8.69, -10.3, 10.73], [-3.48, -13.81, 10.74], [-3.47, -11.63, 11.49], [-3.48, -7.25, 13.0], [-8.69, -8.58, 13.75], [-3.48, -12.1, 13.75], [-3.48, -9.91, 14.51], [-3.48, -12.58, 16.02], [-8.69, -13.91, 16.78], [-3.48, -10.39, 16.78], [-3.48, -8.2, 17.53], [-3.48, -10.86, 19.04], [-8.69, -12.19, 19.8], [-3.48, -8.67, 19.8], [-3.48, -13.52, 20.56], [-3.48, -9.14, 22.07], [-8.69, -10.47, 22.82], [-3.48, -13.99, 22.82], [-3.48, -11.8, 23.58], [-3.48, -7.42, 25.1], [-8.7, -8.76, 25.89], [-3.47, -12.27, 25.85], [-3.48, -10.1, 26.65], [-3.51, -12.8, 28.08], [-5.26, -0.1, 28.74], [-3.55, -10.67, 28.96], [-3.52, -8.45, 29.42], [-3.88, -3.56, 41.02], [-2.72, -5.57, 39.63], [-5.04, -5.57, 38.25], [-3.84, -3.57, 35.46], [-2.73, -5.61, 34.25], [-1.59, -3.57, 32.86], [-3.88, -3.62, 31.6], [-7.35, -5.57, 41.02], [-6.2, -7.59, 39.63], [-8.52, -7.58, 38.25], [-7.38, -5.61, 35.45], [-6.17, -7.6, 34.3], [-5.12, -5.54, 32.79], [-7.3, -5.28, 31.35], [-7.35, -9.6, 41.02], [-6.2, -11.61, 39.63], [-8.52, -11.61, 38.25], [-7.35, -9.57, 35.57], [-6.24, -11.61, 34.37], [-5.03, -9.64, 32.89], [-7.31, -9.87, 31.67], [-3.88, -7.58, 41.02], [-2.72, -9.6, 39.63], [-5.04, -9.59, 38.25], [-3.89, -7.55, 35.57], [-2.72, -9.55, 34.38], [-8.43, -7.63, 32.81], [-3.84, -7.61, 31.9], [-7.35, -13.62, 41.02], [-2.72, -1.55, 39.63], [-5.04, -1.55, 38.25], [-7.34, -13.63, 35.64], [-2.66, -1.52, 34.37], [-5.03, -13.52, 32.91], [-7.36, -13.56, 31.79], [-3.88, -11.61, 41.02], [-9.68, -13.62, 39.63], [-5.04, -13.62, 38.25], [-3.87, -11.59, 35.51], [-9.65, -13.67, 34.44], [-8.61, -11.65, 32.99], [-3.83, -11.52, 31.52], [-0.4, -1.55, 41.02], [-6.2, -3.56, 39.63], [-1.56, -3.56, 38.25], [-7.32, -1.62, 35.64], [-6.21, -3.58, 34.33], [-4.96, -1.56, 32.93], [-0.37, -1.48, 32.0]], "largest_force_eV_per_A": 0.015}, "run_times": ["structure search with the learned potential PET-MAD and D3 (177 atoms): 260 s on 16 vCPUs (Intel Xeon).", "r²SCAN+rVV10 potentials and edges of a bulk crystal in our DFT code (4 atoms): 8 s on 16 vCPUs (Intel Xeon).", "HSE06 band edges of a bulk crystal in our DFT code (4 atoms): 8 s on 16 vCPUs (Intel Xeon).", "r²SCAN+rVV10 relaxation of a slab in our DFT code, 5 runs (49 to 177 atoms): 91 to 1,301 s each on 16 vCPUs (Intel Xeon).", "r²SCAN+rVV10 single point of a slab in our DFT code, 5 runs (49 to 177 atoms): 33 to 644 s each on 16 vCPUs (Intel Xeon)."]}